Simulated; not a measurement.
{"series": "Thermal ALD from Ru(Me-amd)2(CO)2 and AlCl3 and then H2", "what_changes": "the film or its face", "about": "These values are gathered from the members' own records, and the series may have further members that aren't given here. A pair of members is compared in the methods that have both. The methods disagree on it if two put it in opposite orders, each by more than any stated margin, and it's otherwise too close to tell if one is within that margin. Signs are counted likewise. A percentage is null where the mean size is within the margin. Agreement between methods doesn't show that they're right.", "quantities": [{"quantity": "the lowest temperature at which one dose of the precursor by itself leaves a C atom a nm² in broken ligands, in K", "methods_and_checks": ["Our own mean-field simulations of thermal ALD on one face of the film, every 25 °C from 50 to 650 °C, with rate constants from plane-wave DFT: rev-vdW-DF2's structures and vibrations, and each functional's single points. Doses are 10 Pa of the precursor for 2 s and 100 Pa of each co-reactant for 10 s. optB88-vdW is close kin to rev-vdW-DF2, and RPBE has no dispersion, which can give a molecule a false barrier to landing. The model has only the film's own surface and buries free carbon only where a quantity says so, so it can miss the decomposition that ends a real window. It assumes that by-products never return, so that an uphill cycle can run, that a dose of Si or B limits itself, and that just one layer of a compound film can react in a cycle, and mixes freely. It also assumes that H and a co-reactant's own species don't crowd the precursor's, though in DFT's layers they do. Many windows rest on that, so a note gives rev-vdW-DF2's value with shared crowding where it differs. Each cycle has its own list of steps, whose choice can change a carbon-bearing precursor's growth hundreds of times, and decide whether there is any. A full layer can jam, since a step's products need their whole size in it, which can give a false lack of growth. Growth can be very sensitive to those sizes: making one residue 7% smaller cut one cycle's a hundredfold, and giving fragments that differ only in H their own sizes, in place of one, moved some onsets by over 200 K, in several functionals alike. Growth counts as the film's where it's near its composition, the precursor doesn't go on depositing with its residues, and no one foreign solid stays favoured, with over one atom a nm² of its foreign elements on the face, through all the doses (in unlimited growth, the precursor's) of the last cycle, or of most of the last ones where they swing. One usually is after some dose, so a real film may be impure. Growth doesn't count as self-limited where a longer dose of the precursor, or of a co-reactant with Al or Zn, was found to raise the deposit steeply, to several layers. All four functionals put every checked deposition from a halide, a carbonyl or RuO4 too far uphill, by about half of its enthalpy's mean size, so a lack of growth, or etching, may be false even where they agree. This model missed our pass mark against published processes (70% of each outcome right, and temperatures within 50 K, better than guessing their median and 75% in order). So did an earlier version, whose cases guided its changes. It ran at its own doses, on flat faces, and is fitted to no case, but wasn't built blind to any. Growth counted, self-limited or not, at any temperature that the paper tried, unless one foreign solid stayed favoured. The figures are rev-vdW-DF2's. Its new cases are too few for a pass. Of 6 processes that grew the metal, it grew it in 3, but all of those are just old cases with one more dose. In 6 that grew an oxide or a nitride, it grew no metal, but nothing else either. For 7 precursors, its temperatures of decomposition were a mean 219 K from the published ones (42% of the absolute temperature; +162 K with its sign), or 120 K (23%; +40 K) if their carbon can become graphite, against 85 K for guessing their median. Many of the published ones are only upper bounds, and one is disputed. On the old cases, which are no test of the changes, it grew the metal in 19 of the 24 that did (RPBE in 4, and rev-vdW-DF2 in 2 if every adsorbate crowds every other), and wrongly in 3 of the 11 that didn't. It was off by 78 K (16%; +58 K) in 18 lowest reported temperatures of growth, against 47 K for guessing, and by 267 K (50%; +255 K) in 8 of decomposition, or 126 K (24%; +37 K) with graphite, against 86 K. Temperatures outside 50 to 650 °C count as those ends, and without graphite 9 of the 15 precursors didn't decompose below 650 °C. Most of the processes that grew the metal burn the ligands of Ru, Rh or Ir, and none confirms the model's growth from a chloride, or of a silicide or an aluminide. The model also missed our pass mark on published processes for Co, Cu, Ni, Pt, W and four nitrides, with no silicide or aluminide among them. They were listed beforehand, but the model was then changed after runs on closely related cycles, and a few weren't calculated. In rev-vdW-DF2 it grew the metal in 13 of 15 that did (7 if every adsorbate crowds every other, and 4 in RPBE), though two of those were only a Cu precursor's own decomposition. The count stayed at 13 until more of nitrogen's steps were added, which made it 14, but that came after these results had been seen, so the gain is no test. It grew the metal in just 2 of 12 more that had been set aside as poorer tests. It grew a conducting nitride in 2 of 10 that did, and only from 450 °C. Of 28 that gave an oxide, another nitride or nothing, it wrongly grew the conductor in 11 (4 with that crowding), and nothing in 14. With O₂ or O₃ as the only co-reactant, all 12 processes of Co, Cu, Ni and W really gave oxides, but it gave the metal in 7. It was off by a mean 122 K (23% of the absolute temperature; +89 K with its sign) in 11 lowest reported temperatures of growth, most of all on the nitrides, against 79 K for guessing their median. In 11 temperatures of decomposition, many only bounds and none on Cu or Ni, it was off by 264 K (51%; +264 K), or 135 K (26%; +84 K) with graphite, against 66 K. Those figures count as 650 °C the 2 that didn't grow below that, and the 7 that didn't decompose (1 with graphite)."], "members": [{"member": "RuAl(100)", "note": "None up to 923 K in RPBE. Its outcome depends on steps whose tops weren't found. Any metal from the precursor by itself grows at this compound face's rates, though it would soon cover the face, so such growth may be false. As the precursor lands, a ligand already lets go of much of its hold on the metal, so its binding includes that, and its first barriers aren't those of the whole molecule. Whether a search finds such a form is partly chance, and can make similar precursors' binding differ by over 2 eV. The precursor's carbon has no sink in the model's main runs, so any that stays shuts the face, and limits the growth by assumption. A lack of deposition by the precursor alone, or a window's upper end, is therefore no sign that it's stable. In the other limit, if its carbon can also become graphite with no barrier, which may be too easy, the precursor alone first goes on depositing at 400 °C in rev-vdW-DF2. Only bare C atoms and chains become graphite, so any other fragments can jam the face, and delay that by over 100 K.", "rev-vdW-DF2": 523.0, "r²SCAN+rVV10": 573.0, "optB88-vdW": 548.0}, {"member": "RuAl(110)", "note": "Perhaps lower in rev-vdW-DF2, r²SCAN+rVV10, optB88-vdW and RPBE. As the precursor lands, a ligand already lets go of much of its hold on the metal, so its binding includes that, and its first barriers aren't those of the whole molecule. Whether a search finds such a form is partly chance, and can make similar precursors' binding differ by over 2 eV. The precursor's carbon has no sink in the model's main runs, so any that stays shuts the face, and limits the growth by assumption. A lack of deposition by the precursor alone, or a window's upper end, is therefore no sign that it's stable. In the other limit, if its carbon can also become graphite with no barrier, which may be too easy, the precursor alone first goes on depositing at 200 °C in rev-vdW-DF2. Only bare C atoms and chains become graphite, so any other fragments can jam the face, and delay that by over 100 K.", "rev-vdW-DF2": 323.0, "r²SCAN+rVV10": 323.0, "optB88-vdW": 323.0, "RPBE": 323.0}], "agreement": {"margin": 25.0, "all methods but RPBE": {"on_each_member's_sign": {"agree": 2, "disagree": 0}, "on_each_pair's_order": {"agree": 1, "disagree": 0}}, "all methods": {"on_each_member's_sign": {"agree": 2, "disagree": 0}, "on_each_pair's_order": {"agree": 1, "disagree": 0}}, "r²SCAN+rVV10 against rev-vdW-DF2": {"on_each_member's_sign": {"agree": 2, "disagree": 0}, "on_each_pair's_order": {"agree": 1, "disagree": 0}, "mean_difference": 25.0, "mean_absolute_difference_as_percent_of_the_mean_size": 5.9, "mean_absolute_difference_in_changes_between_members_as_percent_of_their_mean_size": 25.0}, "optB88-vdW against rev-vdW-DF2": {"on_each_member's_sign": {"agree": 2, "disagree": 0}, "on_each_pair's_order": {"agree": 1, "disagree": 0}, "mean_difference": 12.5, "mean_absolute_difference_as_percent_of_the_mean_size": 3.0, "mean_absolute_difference_in_changes_between_members_as_percent_of_their_mean_size": 12.5}}}, {"quantity": "the lowest temperature at which the precursor by itself goes on depositing if its carbon can also become graphite with no barrier, in K", "methods_and_checks": ["Our own mean-field simulations of thermal ALD on one face of the film, every 25 °C from 50 to 650 °C, with rate constants from plane-wave DFT: rev-vdW-DF2's structures and vibrations, and each functional's single points. Doses are 10 Pa of the precursor for 2 s and 100 Pa of each co-reactant for 10 s. optB88-vdW is close kin to rev-vdW-DF2, and RPBE has no dispersion, which can give a molecule a false barrier to landing. The model has only the film's own surface and buries free carbon only where a quantity says so, so it can miss the decomposition that ends a real window. It assumes that by-products never return, so that an uphill cycle can run, that a dose of Si or B limits itself, and that just one layer of a compound film can react in a cycle, and mixes freely. It also assumes that H and a co-reactant's own species don't crowd the precursor's, though in DFT's layers they do. Many windows rest on that, so a note gives rev-vdW-DF2's value with shared crowding where it differs. Each cycle has its own list of steps, whose choice can change a carbon-bearing precursor's growth hundreds of times, and decide whether there is any. A full layer can jam, since a step's products need their whole size in it, which can give a false lack of growth. Growth can be very sensitive to those sizes: making one residue 7% smaller cut one cycle's a hundredfold, and giving fragments that differ only in H their own sizes, in place of one, moved some onsets by over 200 K, in several functionals alike. Growth counts as the film's where it's near its composition, the precursor doesn't go on depositing with its residues, and no one foreign solid stays favoured, with over one atom a nm² of its foreign elements on the face, through all the doses (in unlimited growth, the precursor's) of the last cycle, or of most of the last ones where they swing. One usually is after some dose, so a real film may be impure. Growth doesn't count as self-limited where a longer dose of the precursor, or of a co-reactant with Al or Zn, was found to raise the deposit steeply, to several layers. All four functionals put every checked deposition from a halide, a carbonyl or RuO4 too far uphill, by about half of its enthalpy's mean size, so a lack of growth, or etching, may be false even where they agree. This model missed our pass mark against published processes (70% of each outcome right, and temperatures within 50 K, better than guessing their median and 75% in order). So did an earlier version, whose cases guided its changes. It ran at its own doses, on flat faces, and is fitted to no case, but wasn't built blind to any. Growth counted, self-limited or not, at any temperature that the paper tried, unless one foreign solid stayed favoured. The figures are rev-vdW-DF2's. Its new cases are too few for a pass. Of 6 processes that grew the metal, it grew it in 3, but all of those are just old cases with one more dose. In 6 that grew an oxide or a nitride, it grew no metal, but nothing else either. For 7 precursors, its temperatures of decomposition were a mean 219 K from the published ones (42% of the absolute temperature; +162 K with its sign), or 120 K (23%; +40 K) if their carbon can become graphite, against 85 K for guessing their median. Many of the published ones are only upper bounds, and one is disputed. On the old cases, which are no test of the changes, it grew the metal in 19 of the 24 that did (RPBE in 4, and rev-vdW-DF2 in 2 if every adsorbate crowds every other), and wrongly in 3 of the 11 that didn't. It was off by 78 K (16%; +58 K) in 18 lowest reported temperatures of growth, against 47 K for guessing, and by 267 K (50%; +255 K) in 8 of decomposition, or 126 K (24%; +37 K) with graphite, against 86 K. Temperatures outside 50 to 650 °C count as those ends, and without graphite 9 of the 15 precursors didn't decompose below 650 °C. Most of the processes that grew the metal burn the ligands of Ru, Rh or Ir, and none confirms the model's growth from a chloride, or of a silicide or an aluminide. The model also missed our pass mark on published processes for Co, Cu, Ni, Pt, W and four nitrides, with no silicide or aluminide among them. They were listed beforehand, but the model was then changed after runs on closely related cycles, and a few weren't calculated. In rev-vdW-DF2 it grew the metal in 13 of 15 that did (7 if every adsorbate crowds every other, and 4 in RPBE), though two of those were only a Cu precursor's own decomposition. The count stayed at 13 until more of nitrogen's steps were added, which made it 14, but that came after these results had been seen, so the gain is no test. It grew the metal in just 2 of 12 more that had been set aside as poorer tests. It grew a conducting nitride in 2 of 10 that did, and only from 450 °C. Of 28 that gave an oxide, another nitride or nothing, it wrongly grew the conductor in 11 (4 with that crowding), and nothing in 14. With O₂ or O₃ as the only co-reactant, all 12 processes of Co, Cu, Ni and W really gave oxides, but it gave the metal in 7. It was off by a mean 122 K (23% of the absolute temperature; +89 K with its sign) in 11 lowest reported temperatures of growth, most of all on the nitrides, against 79 K for guessing their median. In 11 temperatures of decomposition, many only bounds and none on Cu or Ni, it was off by 264 K (51%; +264 K), or 135 K (26%; +84 K) with graphite, against 66 K. Those figures count as 650 °C the 2 that didn't grow below that, and the 7 that didn't decompose (1 with graphite)."], "members": [{"member": "RuAl(100)", "note": "No temperature can be given in RPBE. Its outcome depends on steps whose tops weren't found. Any metal from the precursor by itself grows at this compound face's rates, though it would soon cover the face, so such growth may be false. As the precursor lands, a ligand already lets go of much of its hold on the metal, so its binding includes that, and its first barriers aren't those of the whole molecule. Whether a search finds such a form is partly chance, and can make similar precursors' binding differ by over 2 eV. The precursor's carbon has no sink in the model's main runs, so any that stays shuts the face, and limits the growth by assumption. A lack of deposition by the precursor alone, or a window's upper end, is therefore no sign that it's stable. In the other limit, if its carbon can also become graphite with no barrier, which may be too easy, the precursor alone first goes on depositing at 400 °C in rev-vdW-DF2. Only bare C atoms and chains become graphite, so any other fragments can jam the face, and delay that by over 100 K.", "rev-vdW-DF2": 673.0, "r²SCAN+rVV10": 723.0, "optB88-vdW": 698.0}, {"member": "RuAl(110)", "note": "No temperature can be given in RPBE. As the precursor lands, a ligand already lets go of much of its hold on the metal, so its binding includes that, and its first barriers aren't those of the whole molecule. Whether a search finds such a form is partly chance, and can make similar precursors' binding differ by over 2 eV. The precursor's carbon has no sink in the model's main runs, so any that stays shuts the face, and limits the growth by assumption. A lack of deposition by the precursor alone, or a window's upper end, is therefore no sign that it's stable. In the other limit, if its carbon can also become graphite with no barrier, which may be too easy, the precursor alone first goes on depositing at 200 °C in rev-vdW-DF2. Only bare C atoms and chains become graphite, so any other fragments can jam the face, and delay that by over 100 K.", "rev-vdW-DF2": 473.0, "r²SCAN+rVV10": 498.0, "optB88-vdW": 473.0}], "agreement": {"margin": 25.0, "all methods": {"on_each_member's_sign": {"agree": 2, "disagree": 0}, "on_each_pair's_order": {"agree": 1, "disagree": 0}}, "r²SCAN+rVV10 against rev-vdW-DF2": {"on_each_member's_sign": {"agree": 2, "disagree": 0}, "on_each_pair's_order": {"agree": 1, "disagree": 0}, "mean_difference": 37.5, "mean_absolute_difference_as_percent_of_the_mean_size": 6.5, "mean_absolute_difference_in_changes_between_members_as_percent_of_their_mean_size": 12.5}, "optB88-vdW against rev-vdW-DF2": {"on_each_member's_sign": {"agree": 2, "disagree": 0}, "on_each_pair's_order": {"agree": 1, "disagree": 0}, "mean_difference": 12.5, "mean_absolute_difference_as_percent_of_the_mean_size": 2.2, "mean_absolute_difference_in_changes_between_members_as_percent_of_their_mean_size": 12.5}}}, {"quantity": "the width of the film's window of self-limited growth up to 400 °C, in K (25 for each temperature in it)", "methods_and_checks": ["Our own mean-field simulations of thermal ALD on one face of the film, every 25 °C from 50 to 650 °C, with rate constants from plane-wave DFT: rev-vdW-DF2's structures and vibrations, and each functional's single points. Doses are 10 Pa of the precursor for 2 s and 100 Pa of each co-reactant for 10 s. optB88-vdW is close kin to rev-vdW-DF2, and RPBE has no dispersion, which can give a molecule a false barrier to landing. The model has only the film's own surface and buries free carbon only where a quantity says so, so it can miss the decomposition that ends a real window. It assumes that by-products never return, so that an uphill cycle can run, that a dose of Si or B limits itself, and that just one layer of a compound film can react in a cycle, and mixes freely. It also assumes that H and a co-reactant's own species don't crowd the precursor's, though in DFT's layers they do. Many windows rest on that, so a note gives rev-vdW-DF2's value with shared crowding where it differs. Each cycle has its own list of steps, whose choice can change a carbon-bearing precursor's growth hundreds of times, and decide whether there is any. A full layer can jam, since a step's products need their whole size in it, which can give a false lack of growth. Growth can be very sensitive to those sizes: making one residue 7% smaller cut one cycle's a hundredfold, and giving fragments that differ only in H their own sizes, in place of one, moved some onsets by over 200 K, in several functionals alike. Growth counts as the film's where it's near its composition, the precursor doesn't go on depositing with its residues, and no one foreign solid stays favoured, with over one atom a nm² of its foreign elements on the face, through all the doses (in unlimited growth, the precursor's) of the last cycle, or of most of the last ones where they swing. One usually is after some dose, so a real film may be impure. Growth doesn't count as self-limited where a longer dose of the precursor, or of a co-reactant with Al or Zn, was found to raise the deposit steeply, to several layers. All four functionals put every checked deposition from a halide, a carbonyl or RuO4 too far uphill, by about half of its enthalpy's mean size, so a lack of growth, or etching, may be false even where they agree. This model missed our pass mark against published processes (70% of each outcome right, and temperatures within 50 K, better than guessing their median and 75% in order). So did an earlier version, whose cases guided its changes. It ran at its own doses, on flat faces, and is fitted to no case, but wasn't built blind to any. Growth counted, self-limited or not, at any temperature that the paper tried, unless one foreign solid stayed favoured. The figures are rev-vdW-DF2's. Its new cases are too few for a pass. Of 6 processes that grew the metal, it grew it in 3, but all of those are just old cases with one more dose. In 6 that grew an oxide or a nitride, it grew no metal, but nothing else either. For 7 precursors, its temperatures of decomposition were a mean 219 K from the published ones (42% of the absolute temperature; +162 K with its sign), or 120 K (23%; +40 K) if their carbon can become graphite, against 85 K for guessing their median. Many of the published ones are only upper bounds, and one is disputed. On the old cases, which are no test of the changes, it grew the metal in 19 of the 24 that did (RPBE in 4, and rev-vdW-DF2 in 2 if every adsorbate crowds every other), and wrongly in 3 of the 11 that didn't. It was off by 78 K (16%; +58 K) in 18 lowest reported temperatures of growth, against 47 K for guessing, and by 267 K (50%; +255 K) in 8 of decomposition, or 126 K (24%; +37 K) with graphite, against 86 K. Temperatures outside 50 to 650 °C count as those ends, and without graphite 9 of the 15 precursors didn't decompose below 650 °C. Most of the processes that grew the metal burn the ligands of Ru, Rh or Ir, and none confirms the model's growth from a chloride, or of a silicide or an aluminide. The model also missed our pass mark on published processes for Co, Cu, Ni, Pt, W and four nitrides, with no silicide or aluminide among them. They were listed beforehand, but the model was then changed after runs on closely related cycles, and a few weren't calculated. In rev-vdW-DF2 it grew the metal in 13 of 15 that did (7 if every adsorbate crowds every other, and 4 in RPBE), though two of those were only a Cu precursor's own decomposition. The count stayed at 13 until more of nitrogen's steps were added, which made it 14, but that came after these results had been seen, so the gain is no test. It grew the metal in just 2 of 12 more that had been set aside as poorer tests. It grew a conducting nitride in 2 of 10 that did, and only from 450 °C. Of 28 that gave an oxide, another nitride or nothing, it wrongly grew the conductor in 11 (4 with that crowding), and nothing in 14. With O₂ or O₃ as the only co-reactant, all 12 processes of Co, Cu, Ni and W really gave oxides, but it gave the metal in 7. It was off by a mean 122 K (23% of the absolute temperature; +89 K with its sign) in 11 lowest reported temperatures of growth, most of all on the nitrides, against 79 K for guessing their median. In 11 temperatures of decomposition, many only bounds and none on Cu or Ni, it was off by 264 K (51%; +264 K), or 135 K (26%; +84 K) with graphite, against 66 K. Those figures count as 650 °C the 2 that didn't grow below that, and the 7 that didn't decompose (1 with graphite)."], "members": [{"member": "RuAl(100)", "note": "Its outcome depends on steps whose tops weren't found. Any metal from the precursor by itself grows at this compound face's rates, though it would soon cover the face, so such growth may be false. As the precursor lands, a ligand already lets go of much of its hold on the metal, so its binding includes that, and its first barriers aren't those of the whole molecule. Whether a search finds such a form is partly chance, and can make similar precursors' binding differ by over 2 eV. The precursor's carbon has no sink in the model's main runs, so any that stays shuts the face, and limits the growth by assumption. A lack of deposition by the precursor alone, or a window's upper end, is therefore no sign that it's stable. In the other limit, if its carbon can also become graphite with no barrier, which may be too easy, the precursor alone first goes on depositing at 400 °C in rev-vdW-DF2. Only bare C atoms and chains become graphite, so any other fragments can jam the face, and delay that by over 100 K.", "rev-vdW-DF2": 0.0, "r²SCAN+rVV10": 0.0, "optB88-vdW": 0.0, "RPBE": 0.0}, {"member": "RuAl(110)", "note": "As the precursor lands, a ligand already lets go of much of its hold on the metal, so its binding includes that, and its first barriers aren't those of the whole molecule. Whether a search finds such a form is partly chance, and can make similar precursors' binding differ by over 2 eV. The precursor's carbon has no sink in the model's main runs, so any that stays shuts the face, and limits the growth by assumption. A lack of deposition by the precursor alone, or a window's upper end, is therefore no sign that it's stable. In the other limit, if its carbon can also become graphite with no barrier, which may be too easy, the precursor alone first goes on depositing at 200 °C in rev-vdW-DF2. Only bare C atoms and chains become graphite, so any other fragments can jam the face, and delay that by over 100 K.", "rev-vdW-DF2": 0.0, "r²SCAN+rVV10": 0.0, "optB88-vdW": 0.0, "RPBE": 0.0}], "agreement": {"margin": 25.0, "all methods but RPBE": {"on_each_member's_sign": {"agree": 0, "disagree": 0, "too_close_to_tell": 2}, "on_each_pair's_order": {"agree": 0, "disagree": 0, "too_close_to_tell": 1}}, "all methods": {"on_each_member's_sign": {"agree": 0, "disagree": 0, "too_close_to_tell": 2}, "on_each_pair's_order": {"agree": 0, "disagree": 0, "too_close_to_tell": 1}}, "r²SCAN+rVV10 against rev-vdW-DF2": {"on_each_member's_sign": {"agree": 0, "disagree": 0, "too_close_to_tell": 2}, "on_each_pair's_order": {"agree": 0, "disagree": 0, "too_close_to_tell": 1}, "mean_difference": 0.0, "mean_absolute_difference_as_percent_of_the_mean_size": null, "mean_absolute_difference_in_changes_between_members_as_percent_of_their_mean_size": null}, "optB88-vdW against rev-vdW-DF2": {"on_each_member's_sign": {"agree": 0, "disagree": 0, "too_close_to_tell": 2}, "on_each_pair's_order": {"agree": 0, "disagree": 0, "too_close_to_tell": 1}, "mean_difference": 0.0, "mean_absolute_difference_as_percent_of_the_mean_size": null, "mean_absolute_difference_in_changes_between_members_as_percent_of_their_mean_size": null}, "RPBE against rev-vdW-DF2": {"on_each_member's_sign": {"agree": 0, "disagree": 0, "too_close_to_tell": 2}, "on_each_pair's_order": {"agree": 0, "disagree": 0, "too_close_to_tell": 1}, "mean_difference": 0.0, "mean_absolute_difference_as_percent_of_the_mean_size": null, "mean_absolute_difference_in_changes_between_members_as_percent_of_their_mean_size": null}}}]}